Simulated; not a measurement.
{"material": "R3m MoS₂(0001) on P-4m2 Si₃Ge(112) [diamond structure (110)]", "family": "junctions of semiconductors and insulators", "design": {"substrate": "Si3Ge", "film": "MoS2 R3m", "fit": 1}, "method": "One abrupt interface between two stoichiometric slabs in vacuum, at 0 K, with the film strained to the substrate. Indices are on the axes of each space group's standard setting. Each crystal was relaxed beforehand in r²SCAN+rVV10 in VASP. The learned potential PET-MAD ranked its faces and endings, and with D3 chose the arrangement, and but for magnetic metals and some other magnets set the film's thinning and inner displacements and each slab's far face, which DFT holds as they are. r²SCAN+rVV10 in our DFT code (PAW, 480 eV, dipole correction) relaxed up to 6 Å on each side of the interface, and the same atoms of each slab alone, for up to three pairs of endings. The values are those of the pair with the highest work of separation less the cost of its two cuts, which is the potential's less what the bare slabs gain in DFT. Band edges are those of the unstrained bulk crystals in HSE06, plus any spin–orbit shift from r²SCAN in VASP, lined up by the atoms' potentials in each slab's middle, and followed to the interface along any field there.", "check_against_measurements": {"summary": "The valence offsets were compared with published measurements on 103 pairs, whatever face was measured, and the conduction offsets on 40, many of them derived from measured gaps. They were 0.91 and 0.93 eV off (root mean square). Half of the valence offsets were within 0.38 eV, but 19 missed by over 1 eV, and the worst by 3.9 eV. Sorted afterwards, those with a face that is said to be made neutral by a partly filled plane, or with a warning of a field, did no better than predicting no change, and those with a gap of over 6 eV were about 1.2 eV off. The work and the dipole are unchecked. About a fifth of the library was added after this comparison: most of its magnets, ordered alloys and semimetals, every crystal of over 24 atoms, and those with Pr, Nd or a noble gas.", "properties": {"valence offset": {"bar": "missed, with a mean error in a change of 0.92 eV, against a bar of 0.35 and 1.76 for predicting no change", "least_change_taken_as_resolved": "0.95 eV"}, "conduction offset": {"bar": "missed, with a mean error in a change of 0.70 eV, against a bar of 0.35 and 1.42 for predicting no change", "least_change_taken_as_resolved": "0.95 eV"}}}, "known_limit": "Our DFT code often warns that a k-mesh, which is shifted off Γ, lacks the crystal's symmetry. For 107 bulk crystals with that warning, the HSE06 gaps were within 0.1 eV of VASP's. Its effect on the slabs is untested.", "warnings": ["Si₃Ge is a small ordered cell, which stands for a crystal whose mixed atoms are usually disordered. Its gap and band edges may differ from a random one's by a few tenths of an eV.", "Nothing tests how far the two crystals would react in time, or whether this interface could be grown. Other faces, endings or oxygen contents can give very different values."], "caution": "Some of these results are doubtful; see the notes after them.", "substrate": {"formula": "Si3Ge", "space_group": "P-4m2", "lattice_lengths_A": [3.868, 3.868, 5.496], "face": "(112)", "cells_in_the_ending": 1, "outer_planes_before_relaxing": "Si₃Ge, Si₃Ge at 2.0 Å", "on_the_relaxed_bare_face": "each element's outermost atom lies at a depth of 0.0 Å for Ge and 0.3 Å for Si", "hse06_gap_eV": 0.82, "r2scan_rvv10_gap_without_spin_orbit_coupling_eV": 0.47, "spin_orbit_coupling_included": true, "bare_ionisation_energy_eV": 5.23, "bare_electron_affinity_eV": 4.4}, "film": {"formula": "MoS2", "space_group": "R3m", "lattice_lengths_A": [3.178, 3.178, 18.608], "face": "(0001)", "cells_in_the_ending": 1, "outer_planes_before_relaxing": "S, Mo at 1.6 Å", "on_the_relaxed_bare_face": "each element's outermost atom lies at a depth of 0.0 Å for S and 1.6 Å for Mo", "note": "The lattice lengths are the unstrained crystal's, and the bare levels the strained film's.", "hse06_gap_eV": 1.41, "r2scan_rvv10_gap_without_spin_orbit_coupling_eV": 1.02, "spin_orbit_coupling_included": true, "bare_ionisation_energy_eV": 5.66, "bare_electron_affinity_eV": 4.25}, "fit": "10 cells of MoS₂(0001) on 2 of Si₃Ge(112), with [10-10] along [1-10], in 84.8 Å² and 224 atoms; the film is strained by −0.6% and −2.4% in the plane and +1.1% along its normal", "values": {"valence_offset_eV": -0.26, "conduction_offset_eV": 0.33, "work_of_separation_J_per_m2": 0.29, "shortest_distance_across_A": 3.15, "interface_dipole_eV": 0.18, "alignment": "straddling (type I), with the lower conduction edge in Si₃Ge and the higher valence edge in Si₃Ge"}, "standard_errors": {}, "definitions": {"valence_offset_eV": "The film's valence edge less the substrate's.", "conduction_offset_eV": "The film's conduction edge less the substrate's.", "work_of_separation_J_per_m2": "The energy to part the interface into two relaxed slabs, with the film still strained.", "shortest_distance_across_A": "The shortest distance between an atom of the substrate and one of the film.", "interface_dipole_eV": "How far joining raises the film's levels against the substrate's, from where a common vacuum level puts them."}, "search": ["the learned potential PET-MAD, with D3's dispersion, relaxed 32 placings, and has a work of separation of 0.38 J/m² for this one", "Si₃Ge ends, before relaxing and in one cell of its face, in Si₃Ge, Si₃Ge at 2.0 Å", "MoS₂ ends, before relaxing and in one cell of its face, in S, Mo at 1.6 Å", "Si₃Ge's indices are on its ordered cell's axes, and its (112) is the (110) face of its parent diamond structure", "the far face of Si₃Ge, away from the interface, is capped with hydrogen, which the count of atoms includes"], "other_endings": [], "bonding": "shortest distance across 3.15 Å (S–Ge, the film's atom first); contacts within 1.17 times their covalent radii and 0.7 Å of both atoms' shortest: none", "structure": {"cell_A": [[5.47, 0.0, 0.0], [0.0, 15.509, 0.0], [0.0, 0.0, 60.48]], "symbols": "Si Ge Si Si Si Ge Si Si Si Ge Si Si Si Ge Si Si Si Ge Si Si Si Ge Si Si Si Ge Si Si Si Ge Si Si Si Ge Si Si Si Ge Si Si Si Ge Si Si Si Ge Si Si H H H H Si Ge Si Si Si Ge Si Si Si Ge Si Si Si Ge Si Si Si Ge Si Si Si Ge Si Si Si Ge Si Si Si Ge Si Si Si Ge Si Si Si Ge Si Si Si Ge Si Si Si Ge Si Si H H H H S Mo S S Mo S S Mo S S Mo S S Mo S S Mo S S Mo S S Mo S S Mo S S Mo S S Mo S S Mo S S Mo S S Mo S S Mo S S Mo S S Mo S S Mo S S Mo S S Mo S S Mo S S Mo S S Mo S S Mo S S Mo S S Mo S S Mo S S Mo S S Mo S S Mo S S Mo S S Mo S S Mo S S Mo S S Mo S S Mo S S Mo S S Mo S S Mo S S Mo S", "substrate_atoms": 104, "positions_from_the_learned_potential_A": [[1.41, 3.8, 8.19], [2.72, 5.78, 8.21], [2.72, 1.87, 8.23], [1.35, 7.72, 8.23], [4.11, 1.85, 10.11], [0.01, 3.82, 10.12], [5.47, 7.69, 10.14], [4.1, 5.77, 10.15], [1.37, 7.66, 12.05], [2.73, 1.87, 12.07], [2.74, 5.75, 12.07], [1.37, 3.84, 12.09], [4.1, 5.72, 13.98], [0.0, 7.68, 14.0], [0.0, 3.8, 14.0], [4.1, 1.89, 14.02], [1.37, 3.79, 15.92], [2.74, 5.75, 15.94], [2.74, 1.88, 15.94], [1.37, 7.71, 15.96], [4.1, 1.86, 17.86], [0.0, 3.82, 17.88], [0.0, 7.7, 17.88], [4.1, 5.78, 17.9], [1.37, 7.69, 19.8], [2.74, 1.89, 19.82], [2.74, 5.77, 19.82], [1.37, 3.85, 19.84], [4.1, 5.76, 21.74], [0.0, 7.72, 21.76], [0.0, 3.84, 21.76], [4.1, 1.92, 21.78], [1.37, 3.83, 23.68], [2.74, 5.79, 23.7], [2.74, 1.91, 23.7], [1.37, 7.75, 23.71], [4.1, 1.88, 25.62], [0.0, 3.83, 25.63], [5.47, 7.72, 25.61], [4.12, 5.8, 25.65], [1.44, 7.68, 27.47], [2.73, 1.91, 27.6], [2.76, 5.77, 27.56], [1.41, 3.88, 27.57], [4.17, 5.75, 29.43], [5.47, 15.42, 29.56], [0.03, 3.85, 29.43], [4.2, 1.94, 29.49], [0.53, 3.8, 6.99], [3.62, 5.8, 6.97], [3.58, 1.84, 7.0], [0.48, 7.72, 7.01], [1.41, 11.55, 8.19], [2.72, 13.53, 8.21], [2.72, 9.62, 8.23], [1.35, 15.47, 8.23], [4.11, 9.61, 10.11], [0.01, 11.57, 10.12], [5.47, 15.44, 10.14], [4.1, 13.53, 10.15], [1.37, 15.42, 12.05], [2.73, 9.63, 12.07], [2.74, 13.5, 12.07], [1.37, 11.59, 12.09], [4.1, 13.48, 13.98], [0.0, 15.44, 14.0], [0.0, 11.56, 14.0], [4.1, 9.64, 14.02], [1.37, 11.55, 15.92], [2.74, 13.51, 15.94], [2.74, 9.63, 15.94], [1.37, 15.46, 15.96], [4.1, 9.62, 17.86], [0.0, 11.58, 17.88], [5.47, 15.45, 17.88], [4.1, 13.54, 17.9], [1.37, 15.44, 19.8], [2.74, 9.65, 19.82], [2.74, 13.52, 19.82], [1.37, 11.61, 19.84], [4.1, 13.51, 21.74], [0.0, 15.47, 21.76], [0.0, 11.6, 21.76], [4.1, 9.68, 21.78], [1.37, 11.58, 23.68], [2.74, 13.54, 23.7], [2.74, 9.67, 23.7], [1.37, 15.5, 23.71], [4.11, 9.63, 25.6], [5.46, 11.59, 25.64], [5.46, 15.48, 25.63], [4.09, 13.56, 25.67], [1.32, 15.49, 27.57], [2.74, 9.65, 27.57], [2.59, 13.53, 27.49], [1.32, 11.57, 27.63], [4.26, 13.49, 29.04], [0.0, 7.72, 29.33], [5.45, 11.6, 29.53], [4.15, 9.67, 29.5], [0.53, 11.55, 6.99], [3.62, 13.56, 6.97], [3.58, 9.59, 7.0], [0.48, 15.48, 7.01], [0.78, 1.2, 53.51], [4.43, 1.2, 51.94], [0.78, 1.2, 50.38], [1.7, 15.16, 47.34], [5.35, 15.16, 45.77], [1.7, 15.16, 44.2], [5.35, 15.16, 41.07], [0.79, 1.2, 39.5], [5.35, 15.16, 37.93], [0.82, 1.28, 34.98], [4.47, 1.19, 33.39], [0.83, 1.12, 31.86], [0.78, 4.3, 53.51], [4.43, 4.3, 51.94], [0.78, 4.3, 50.38], [1.7, 2.75, 47.34], [5.35, 2.75, 45.77], [1.7, 2.75, 44.2], [5.35, 2.75, 41.07], [0.79, 4.3, 39.5], [5.35, 2.75, 37.93], [0.79, 4.35, 34.82], [4.48, 4.27, 33.19], [0.82, 4.21, 31.61], [3.51, 2.75, 53.51], [1.69, 2.75, 51.94], [3.51, 2.75, 50.38], [4.44, 1.2, 47.34], [2.62, 1.2, 45.77], [4.44, 1.2, 44.2], [2.61, 1.2, 41.07], [3.53, 2.75, 39.5], [2.61, 1.2, 37.93], [3.55, 2.82, 34.88], [1.73, 2.77, 33.32], [3.54, 2.62, 31.69], [0.78, 7.4, 53.51], [4.43, 7.4, 51.94], [0.78, 7.41, 50.38], [1.7, 5.85, 47.34], [5.35, 5.85, 45.77], [1.7, 5.85, 44.2], [5.35, 5.85, 41.07], [0.79, 7.4, 39.5], [5.35, 5.85, 37.93], [0.8, 7.37, 34.82], [4.49, 7.43, 33.19], [0.82, 7.47, 31.64], [3.51, 5.85, 53.51], [1.69, 5.85, 51.94], [3.51, 5.86, 50.38], [4.44, 4.3, 47.34], [2.62, 4.3, 45.77], [4.44, 4.3, 44.2], [2.61, 4.3, 41.07], [3.53, 5.85, 39.5], [2.61, 4.3, 37.93], [3.53, 5.86, 34.74], [1.68, 5.85, 33.2], [3.55, 5.84, 31.61], [0.78, 10.51, 53.51], [4.43, 10.5, 51.94], [0.78, 10.51, 50.38], [1.7, 8.95, 47.34], [5.35, 8.95, 45.77], [1.7, 8.95, 44.2], [5.35, 8.95, 41.07], [0.79, 10.5, 39.5], [5.35, 8.95, 37.93], [0.81, 10.43, 34.94], [4.47, 10.52, 33.34], [0.82, 10.62, 31.77], [3.51, 8.95, 53.51], [1.69, 8.95, 51.94], [3.51, 8.96, 50.38], [4.44, 7.4, 47.34], [2.62, 7.4, 45.77], [4.44, 7.4, 44.2], [2.61, 7.4, 41.07], [3.53, 8.95, 39.5], [2.61, 7.4, 37.93], [3.55, 8.9, 34.84], [1.72, 8.95, 33.29], [3.54, 9.07, 31.67], [0.78, 13.61, 53.51], [4.43, 13.61, 51.94], [0.78, 13.61, 50.38], [1.7, 12.05, 47.34], [5.35, 12.05, 45.77], [1.7, 12.06, 44.2], [5.35, 12.05, 41.07], [0.79, 13.61, 39.5], [5.35, 12.06, 37.93], [0.82, 13.59, 35.05], [4.47, 13.61, 33.47], [0.82, 13.62, 31.91], [3.51, 12.06, 53.51], [1.69, 12.06, 51.94], [3.51, 12.06, 50.38], [4.44, 10.5, 47.34], [2.62, 10.5, 45.77], [4.44, 10.5, 44.2], [2.61, 10.5, 41.07], [3.53, 12.05, 39.5], [2.61, 10.5, 37.93], [3.56, 12.01, 35.0], [1.72, 12.06, 33.45], [3.52, 12.13, 31.87], [3.51, 15.16, 53.51], [1.69, 15.16, 51.94], [3.51, 15.16, 50.38], [4.44, 13.61, 47.34], [2.62, 13.61, 45.77], [4.44, 13.61, 44.2], [2.61, 13.61, 41.07], [3.53, 15.16, 39.5], [2.61, 13.61, 37.93], [3.57, 15.19, 35.03], [1.73, 15.15, 33.48], [3.52, 15.11, 31.91]], "relaxed_positions_A": [[1.41, 3.8, 8.19], [2.72, 5.78, 8.21], [2.72, 1.87, 8.23], [1.35, 7.72, 8.23], [4.11, 1.85, 10.11], [0.01, 3.82, 10.12], [5.47, 7.69, 10.14], [4.1, 5.77, 10.15], [1.37, 7.66, 12.05], [2.73, 1.87, 12.07], [2.74, 5.75, 12.07], [1.37, 3.84, 12.09], [4.1, 5.72, 13.98], [0.0, 7.68, 14.0], [0.0, 3.8, 14.0], [4.1, 1.89, 14.02], [1.37, 3.79, 15.92], [2.74, 5.75, 15.94], [2.74, 1.88, 15.94], [1.37, 7.71, 15.96], [4.1, 1.86, 17.86], [0.0, 3.82, 17.88], [0.0, 7.7, 17.88], [4.1, 5.78, 17.9], [1.37, 7.69, 19.8], [2.74, 1.89, 19.82], [2.74, 5.77, 19.82], [1.37, 3.85, 19.84], [4.1, 5.76, 21.74], [0.0, 7.72, 21.76], [0.0, 3.84, 21.76], [4.1, 1.92, 21.78], [1.37, 3.83, 23.68], [2.74, 5.79, 23.7], [2.74, 1.91, 23.7], [1.37, 7.75, 23.71], [4.1, 1.89, 25.61], [0.03, 3.84, 25.67], [5.47, 7.73, 25.64], [4.12, 5.8, 25.66], [1.3, 7.7, 27.61], [2.71, 1.88, 27.58], [2.69, 5.81, 27.56], [1.38, 3.86, 27.67], [4.5, 5.83, 28.99], [5.69, 15.44, 29.87], [0.08, 3.86, 29.62], [4.53, 1.86, 29.06], [0.53, 3.8, 6.99], [3.62, 5.8, 6.97], [3.58, 1.84, 7.0], [0.48, 7.72, 7.01], [1.41, 11.55, 8.19], [2.72, 13.53, 8.21], [2.72, 9.62, 8.23], [1.35, 15.47, 8.23], [4.11, 9.61, 10.11], [0.01, 11.57, 10.12], [5.47, 15.44, 10.14], [4.1, 13.53, 10.15], [1.37, 15.42, 12.05], [2.73, 9.63, 12.07], [2.74, 13.5, 12.07], [1.37, 11.59, 12.09], [4.1, 13.48, 13.98], [0.0, 15.44, 14.0], [0.0, 11.56, 14.0], [4.1, 9.64, 14.02], [1.37, 11.55, 15.92], [2.74, 13.51, 15.94], [2.74, 9.63, 15.94], [1.37, 15.46, 15.96], [4.1, 9.62, 17.86], [0.0, 11.58, 17.88], [5.47, 15.45, 17.88], [4.1, 13.54, 17.9], [1.37, 15.44, 19.8], [2.74, 9.65, 19.82], [2.74, 13.52, 19.82], [1.37, 11.61, 19.84], [4.1, 13.51, 21.74], [0.0, 15.47, 21.76], [0.0, 11.6, 21.76], [4.1, 9.68, 21.78], [1.37, 11.58, 23.68], [2.74, 13.54, 23.7], [2.74, 9.67, 23.7], [1.37, 15.5, 23.71], [4.1, 9.65, 25.62], [5.49, 11.6, 25.66], [5.47, 15.49, 25.64], [4.1, 13.56, 25.66], [1.27, 15.46, 27.63], [2.69, 9.65, 27.56], [2.67, 13.56, 27.56], [1.34, 11.63, 27.68], [4.48, 13.57, 28.99], [0.22, 7.73, 29.8], [5.55, 11.63, 29.66], [4.52, 9.65, 29.03], [0.53, 11.55, 6.99], [3.62, 13.56, 6.97], [3.58, 9.59, 7.0], [0.48, 15.48, 7.01], [0.99, 1.13, 54.59], [4.64, 1.13, 53.02], [0.99, 1.13, 51.45], [1.91, 15.08, 48.42], [5.56, 15.08, 46.85], [1.91, 15.09, 45.28], [5.56, 15.08, 42.15], [1.01, 1.13, 40.58], [5.56, 15.09, 39.01], [1.05, 1.11, 35.89], [4.7, 1.12, 34.31], [1.06, 1.14, 32.76], [0.99, 4.23, 54.59], [4.64, 4.23, 53.02], [0.99, 4.23, 51.45], [1.91, 2.68, 48.42], [5.56, 2.68, 46.85], [1.91, 2.68, 45.28], [5.56, 2.68, 42.15], [1.01, 4.23, 40.58], [5.56, 2.68, 39.01], [1.05, 4.21, 35.92], [4.71, 4.22, 34.34], [1.07, 4.23, 32.78], [3.72, 2.68, 54.59], [1.9, 2.68, 53.02], [3.72, 2.68, 51.45], [4.65, 1.13, 48.42], [2.83, 1.13, 46.85], [4.65, 1.13, 45.28], [2.82, 1.13, 42.15], [3.74, 2.68, 40.58], [2.82, 1.13, 39.01], [3.8, 2.66, 35.9], [1.97, 2.67, 34.34], [3.78, 2.68, 32.75], [0.99, 7.33, 54.59], [4.64, 7.33, 53.02], [0.99, 7.33, 51.45], [1.91, 5.78, 48.42], [5.56, 5.78, 46.85], [1.91, 5.78, 45.28], [5.56, 5.78, 42.15], [1.01, 7.33, 40.58], [5.56, 5.78, 39.01], [1.05, 7.33, 35.93], [4.71, 7.32, 34.35], [1.07, 7.31, 32.8], [3.72, 5.78, 54.59], [1.9, 5.78, 53.02], [3.72, 5.78, 51.45], [4.65, 4.23, 48.42], [2.83, 4.23, 46.85], [4.65, 4.23, 45.28], [2.82, 4.23, 42.15], [3.74, 5.78, 40.58], [2.82, 4.23, 39.01], [3.8, 5.77, 35.92], [1.98, 5.77, 34.37], [3.79, 5.77, 32.77], [0.99, 10.43, 54.59], [4.64, 10.43, 53.02], [0.99, 10.44, 51.45], [1.91, 8.88, 48.42], [5.56, 8.88, 46.85], [1.91, 8.88, 45.28], [5.56, 8.88, 42.15], [1.01, 10.43, 40.58], [5.56, 8.88, 39.01], [1.05, 10.44, 35.89], [4.71, 10.42, 34.31], [1.06, 10.41, 32.75], [3.72, 8.88, 54.59], [1.9, 8.88, 53.02], [3.72, 8.88, 51.45], [4.65, 7.33, 48.42], [2.83, 7.33, 46.85], [4.65, 7.33, 45.28], [2.82, 7.33, 42.15], [3.74, 8.88, 40.58], [2.82, 7.33, 39.01], [3.8, 8.89, 35.9], [1.97, 8.87, 34.35], [3.78, 8.86, 32.76], [0.99, 13.54, 54.59], [4.64, 13.53, 53.02], [0.99, 13.54, 51.45], [1.91, 11.98, 48.42], [5.56, 11.98, 46.85], [1.91, 11.98, 45.28], [5.56, 11.98, 42.15], [1.01, 13.53, 40.58], [5.56, 11.98, 39.01], [1.04, 13.52, 35.87], [4.7, 13.52, 34.29], [1.05, 13.52, 32.73], [3.72, 11.98, 54.59], [1.9, 11.98, 53.02], [3.72, 11.99, 51.45], [4.65, 10.43, 48.42], [2.83, 10.43, 46.85], [4.65, 10.43, 45.28], [2.82, 10.43, 42.15], [3.74, 11.98, 40.58], [2.82, 10.43, 39.01], [3.79, 11.98, 35.87], [1.96, 11.97, 34.31], [3.78, 11.96, 32.73], [3.72, 15.09, 54.59], [1.9, 15.09, 53.02], [3.72, 15.09, 51.45], [4.65, 13.53, 48.42], [2.83, 13.53, 46.85], [4.65, 13.53, 45.28], [2.82, 13.53, 42.15], [3.74, 15.08, 40.58], [2.82, 13.53, 39.01], [3.78, 15.07, 35.87], [1.96, 15.08, 34.31], [3.78, 15.08, 32.73]], "largest_force_eV_per_A": 0.055}, "notes_on_the_results": {"warnings": ["Alone, the slab of Si₃Ge has states deep in its gap, as a face that isn't fully reconstructed does. Its bare levels, the dipole and the work may therefore be far from a real surface's, and so may the line-up where the crystals hardly bond.", "The joined cell has next to no gap in r²SCAN, so the offsets depend on how the states there are filled."]}, "run_times": ["structure search with the learned potential PET-MAD and D3 (224 atoms): 426 s on 16 vCPUs (AMD EPYC).", "r²SCAN+rVV10 potentials and edges of a bulk crystal in our DFT code, 2 runs (3 to 4 atoms): 4 to 9 s each on 16 vCPUs (AMD EPYC).", "HSE06 band edges of a bulk crystal in our DFT code, 2 runs (3 to 4 atoms): 7 to 17 s each on 16 vCPUs (AMD EPYC).", "r²SCAN+rVV10 relaxation of a slab in our DFT code, 3 runs (104 to 224 atoms): 181 to 3,905 s each on 16 vCPUs (AMD EPYC, Intel Xeon).", "r²SCAN+rVV10 single point of a slab in our DFT code, 3 runs (104 to 224 atoms): 47 to 233 s each on 16 vCPUs (AMD EPYC, Intel Xeon)."]}